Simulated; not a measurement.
{"material": "amorphous Si₄₅La₃₆Ta₁₉ oxide", "family": "silicate, aluminate and oxynitride glasses", "design": {"Al": 0, "Mg": 0, "Sr": 0, "La": 36, "Y": 0, "Sc": 0, "Ta": 19, "Ti": 0, "nitrogen": 0}, "nominal_atomic_percent": {"Si": 15.44, "La": 12.35, "Ta": 6.52, "O": 65.69}, "method": "One small cell of this glass, which a learned potential quenched from the melt. r²SCAN in the DFT code relaxed the atoms without spin, in a cell whose volume the potential had set, and HSE06 was run on the result. A gap lies between a cell's highest filled and lowest empty levels at Γ, so tail and defect states count. The formation energy is from the elements' crystals and O₂ and N₂ molecules, with no correction. The quench is many orders of magnitude faster than any real melt's, and the glass has no hydrogen or pores, so a deposited film may be denser or lighter. This composition may crystallise or unmix when it is really melted.", "check_against_measurements": "None of these values has been checked against measurements.", "atoms_in_the_cell": {"La": 10, "O": 54, "Si": 12, "Ta": 6}, "shows_crystalline_order": false, "formation_energy_ev_per_atom": -3.221, "r2scan_gap_ev": 4.262, "hse06_gap_ev": 5.523, "relaxation": {"converged": true, "steps": 10, "energy_change_ev": -0.208, "largest_force_left_ev_per_angstrom": 0.047}, "structure_from_the_learned_potential": {"cubic_cell_side_angstrom": 10.643, "positions_angstrom": {"La": [[7.27, 1.049, 7.713], [10.391, 9.192, 8.083], [4.391, 9.813, 4.366], [6.49, 10.099, 1.324], [1.651, 2.333, 9.548], [2.309, 6.193, 8.363], [0.689, 0.54, 4.567], [9.218, 4.7, 9.517], [6.23, 8.03, 8.255], [4.033, 2.77, 6.323]], "O": [[7.473, 4.487, 5.806], [7.022, 5.624, 9.161], [4.061, 9.0, 1.818], [10.047, 4.287, 5.883], [0.103, 6.879, 9.48], [4.924, 6.396, 1.988], [0.52, 4.154, 0.344], [6.465, 9.573, 5.886], [1.303, 7.645, 6.783], [5.823, 6.012, 4.465], [1.895, 0.455, 0.787], [1.697, 4.786, 3.303], [5.509, 5.868, 7.051], [4.376, 1.136, 0.942], [2.115, 9.327, 4.928], [6.326, 0.936, 9.9], [3.874, 1.204, 8.967], [6.067, 1.748, 5.622], [5.032, 3.336, 10.326], [0.206, 9.204, 10.554], [2.967, 6.799, 4.736], [8.096, 9.533, 8.366], [5.8, 8.334, 10.565], [8.096, 10.607, 3.88], [8.678, 2.073, 5.42], [1.701, 10.642, 8.206], [5.742, 0.71, 3.178], [8.167, 3.947, 0.65], [5.9, 3.105, 7.881], [7.621, 7.161, 6.021], [10.358, 1.345, 10.109], [9.669, 4.363, 2.749], [6.367, 8.257, 3.326], [7.441, 5.79, 2.448], [2.457, 2.819, 1.465], [0.012, 7.205, 1.595], [3.728, 0.397, 6.481], [8.664, 3.059, 7.794], [9.56, 9.509, 5.807], [4.377, 6.311, 9.619], [7.342, 3.151, 3.047], [1.319, 2.366, 6.117], [0.752, 4.128, 8.14], [8.879, 8.023, 3.443], [0.233, 9.629, 2.695], [2.281, 7.427, 0.134], [8.696, 10.542, 1.158], [2.854, 0.859, 3.311], [4.053, 9.131, 8.334], [3.915, 4.145, 4.569], [0.126, 1.794, 2.416], [3.518, 4.228, 8.232], [0.551, 7.375, 4.18], [1.898, 4.938, 5.975]], "Si": [[10.403, 8.075, 2.96], [6.185, 6.642, 3.029], [8.674, 3.496, 6.232], [1.716, 7.791, 5.216], [0.819, 3.844, 6.531], [6.619, 5.865, 5.849], [2.928, 1.269, 1.754], [3.312, 10.515, 7.969], [0.65, 7.656, 0.175], [8.122, 4.326, 2.195], [4.957, 1.721, 10.16], [2.707, 5.173, 4.531]], "Ta": [[5.403, 4.633, 8.882], [0.703, 3.661, 2.11], [10.487, 0.248, 0.989], [7.994, 8.915, 4.938], [7.13, 1.609, 4.114], [4.224, 7.558, 0.669]]}}, "structure_relaxed_by_dft": {"cubic_cell_side_angstrom": 10.643, "positions_angstrom": {"La": [[7.238, 1.01, 7.696], [10.383, 9.214, 8.196], [4.39, 9.787, 4.374], [6.483, 10.073, 1.269], [1.603, 2.233, 9.523], [2.316, 6.163, 8.412], [0.643, 0.559, 4.564], [9.174, 4.708, 9.455], [6.237, 8.004, 8.233], [4.077, 2.861, 6.246]], "O": [[7.508, 4.485, 5.823], [7.033, 5.603, 9.082], [4.086, 9.002, 1.792], [10.077, 4.325, 5.891], [0.072, 6.87, 9.553], [4.914, 6.403, 2.005], [0.48, 4.112, 0.325], [6.482, 9.592, 5.927], [1.307, 7.64, 6.844], [5.866, 5.976, 4.46], [1.877, 0.509, 0.78], [1.621, 4.869, 3.285], [5.51, 5.845, 7.027], [4.377, 1.154, 0.97], [2.101, 9.361, 5.018], [6.288, 0.917, 9.887], [3.844, 1.253, 8.989], [6.136, 1.796, 5.568], [5.028, 3.339, 10.322], [0.188, 9.168, 10.64], [2.928, 6.847, 4.735], [8.1, 9.509, 8.42], [5.831, 8.26, 10.596], [8.16, 10.604, 3.976], [8.766, 2.133, 5.255], [1.75, 0.005, 8.176], [5.785, 0.631, 3.174], [8.14, 3.959, 0.586], [5.927, 3.108, 7.871], [7.608, 7.176, 6.049], [10.336, 1.123, 9.997], [9.617, 4.308, 2.705], [6.338, 8.249, 3.343], [7.416, 5.789, 2.387], [2.429, 2.837, 1.522], [0.038, 7.17, 1.666], [3.823, 0.458, 6.483], [8.704, 2.976, 7.714], [9.566, 9.514, 5.905], [4.387, 6.287, 9.617], [7.285, 3.14, 2.97], [1.336, 2.377, 6.142], [0.768, 4.129, 8.148], [8.841, 8.041, 3.448], [0.211, 9.617, 2.711], [2.276, 7.399, 0.156], [8.669, 0.053, 1.247], [2.852, 0.837, 3.313], [4.122, 9.186, 8.315], [3.874, 4.206, 4.453], [0.109, 1.793, 2.386], [3.552, 4.229, 8.167], [0.495, 7.422, 4.269], [1.934, 4.936, 5.981]], "Si": [[10.379, 8.071, 3.005], [6.192, 6.643, 3.036], [8.725, 3.482, 6.169], [1.683, 7.823, 5.278], [0.838, 3.86, 6.536], [6.644, 5.853, 5.856], [2.918, 1.29, 1.763], [3.364, 10.556, 7.946], [0.656, 7.625, 0.241], [8.08, 4.313, 2.139], [4.934, 1.729, 10.177], [2.665, 5.219, 4.496]], "Ta": [[5.391, 4.605, 8.874], [0.683, 3.679, 2.097], [10.47, 0.23, 1.016], [8.027, 8.927, 4.991], [7.155, 1.597, 4.062], [4.241, 7.549, 0.681]]}}, "run_times": ["a learned potential's quench at 7 K/ps in LAMMPS, 4 melts to a run, 4 runs (402 to 403 atoms): 3,059 to 3,662 s each on 4 vCPUs (AMD EPYC, Intel Xeon).", "a learned potential's quench of 6 small cells in LAMMPS (76 atoms): 213 s on 4 vCPUs (AMD EPYC).", "r²SCAN relaxation, 6 runs (76 to 82 atoms): 70 to 160 s each on 16 vCPUs (AMD EPYC, Intel Xeon).", "r²SCAN single point, 6 runs (76 to 82 atoms): 7 to 13 s each on 16 vCPUs (AMD EPYC, Intel Xeon).", "HSE06 single point, 6 runs (76 to 82 atoms): 18 to 78 s each on 16 vCPUs (AMD EPYC, Intel Xeon)."]}